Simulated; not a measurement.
{"reaction": "Sn(CH3)3F + HF → Sn(CH3)2F2 + CH4", "what": "Protolysis in the gas: the F of HF takes the place of CH3 on Sn, and that leaves with its H.", "about": "One reaction of two uncharged molecules in the gas. The first is a precursor for atomic layer or chemical vapour deposition, a fragment of one or the product of its earlier exchanges, and the other a co-reactant, etchant, by-product or radical that it may meet. Such reactions run where doses overlap, and are only analogues of those on a surface. The reaction was listed by rule, so the same pair may react faster in another way, and its molecules may never have been made. Each is taken as a monomer, though some, such as BH3 and many of Al's, dimerise. Formulas show which atoms are joined, and no multiple bonds.", "method": {"program": "PySCF 2.15.1, in Gaussian basis sets with density fitting. Elements beyond Kr have scalar-relativistic core potentials, and lighter ones no relativity.", "search": "The learned potential OrbMol-v2 searched each molecule's shapes, conformers and spins. It sought the path from random guesses with the bonds half made, and by drawing the free molecules together, and followed each saddle down on both sides. Isomers of one complex are taken to interconvert freely.", "structures": "The lowest few forms of each molecule and the lowest path's saddles were relaxed in ωB97X-D3(BJ), in def2-TZVP with def2-SVP on C and H. So were that path's intermediates, and the reactants' complex and the deepest one where the potential binds them by over 34 kJ/mol, in one whole spin. That functional also gave the harmonic vibrations (by finite differences), the dipoles, the Mayer bond orders and the Hirshfeld charges, whose free atoms are spherical, spin-restricted Hartree–Fock ones.", "energies": "Single points on those structures in def2-TZVPD, with no counterpoise correction. ωB97M-V is the main method, and each molecule has the spin that is lowest in it. Open shells are unrestricted, and so is a singlet saddle, pair's complex or molecule with a partly filled d shell, where ωB97X-D3(BJ) finds that lower. Those states were tested for stability only in that functional, from which the others start. The d⁰ molecules of Cr, Ru and Os were tested too, unless a doubt says otherwise, but are taken as open shells only where all four functionals prefer that by 8 kJ/mol or more, since exact exchange favours it. Other singlet molecules are restricted and untested. r²SCAN has no exact exchange, and usually puts barriers too low. Spin–orbit coupling is left out, but for the levels of free O, OH and halogen atoms, which are from separate first-order PBE0 runs in our DFT code.", "CCSD(T)": "On restricted Hartree–Fock orbitals with a frozen core, in def2-TZVPP, plus MP2's change on going to def2-QZVPP. It isn't extrapolated to a complete basis. Transition metals' outer s and p shells, and the d shells of Ga to Br and In to I, are correlated in these valence bases with no counterpoise correction, which overbinds their saddles and complexes (by up to 26 kJ/mol, or 39%, in a few tests in MP2).", "thermal_terms": "Ideal gases at 1 bar, of rigid rotors with unscaled harmonic vibrations, each in one conformer. The entropy of modes under about 100 cm⁻¹ is damped by Grimme's formula. All the methods share these terms.", "rates": "Transition-state theory from the free reactants over each saddle, with Eckart's tunnelling. That is in series with their meeting, as hard spheres 5 Å across, and with the products' parting, by detailed balance with such a meeting (or for a single product, with its falling apart at kT/h). They're forward rates, in the limit of high pressure, with any complex in a steady state. An error of 10 kJ/mol changes one eightfold at 300 °C. The shared entropies' error can be tenfold too, and isn't in the spread."}, "known_errors": ["Against measurements on small molecules, ωB97M-V missed three of our five marks. Its reaction enthalpies are off by 7 kJ/mol on average (8%) in 27 cases with no transition metal, which passed, and by 20 (24%) in 14 with one, which missed. Its 16 rates of abstraction are off threefold on average, which passed. Its 12 other rates are off twentyfold, and their changes between like cases by 106%, which missed. The worst are its only two of transition metals: Ti(NMe2)4 with NH3 is ten million times too slow, for no known reason, and Fe(CO)4 with H2, which changes spin, 20,000 times too fast. Its 20 activation energies are off by 7 kJ/mol (42%), which missed. In that order CCSD(T), which lacks that Ti case, is off by 6%, 16%, elevenfold, eightfold and 21%. Four more cases have no calculated rate. Nearly all the rates are of silanes and germanes, and none is of Mo, W, Ru, Rh or Ir, nor of an exchange between centres, a silylation, an addition to an oxo or a transfer of O.", "In 47 random cases with a rate, most of them small, a separate search from other random starts gave one over ten times higher in 1 (2%), by 300,000 times, and over ten times lower in 2.", "DFT refines only the potential's lowest saddle for a stage, unless that fails. "], "molecules": {"Sn(CH3)3F": {"spin": "singlet", "reacting_bonds": ["Sn–C 2.12 Å, order 1.04"], "charges_e": ["Sn +0.61"], "dipole_D": 3.3, "symmetry_number": 3}, "HF": {"spin": "singlet", "reacting_bonds": ["H–F 0.93 Å, order 0.97"], "dipole_D": 1.9, "symmetry_number": 1}, "Sn(CH3)2F2": {"spin": "singlet", "reacting_bonds": ["Sn–F 1.92 Å, order 0.80"], "charges_e": ["Sn +0.70"], "dipole_D": 4.37, "symmetry_number": 2}, "CH4": {"spin": "singlet", "reacting_bonds": ["H–C 1.10 Å, order 1.00"], "dipole_D": 0.0, "symmetry_number": 12}}, "reaction_enthalpy_at_298_K_kJ_mol": {"ωB97M-V": -89.5, "PW6B95-D3(BJ)": -93.9, "PBE0-D3(BJ)": -84.9, "r²SCAN-D4": -99.5, "CCSD(T)": -83.1, "range": "16.4 kJ/mol, 18% of their mean size", "signs": "agree"}, "of_which_zero_point_kJ_mol": 4.3, "reaction_entropy_at_298_K_J_mol_K": -2.6, "ωB97M-V_reaction_free_energy_at_1_bar_kJ_mol": {"100 °C": -88.7, "200 °C": -88.4, "300 °C": -87.9, "400 °C": -87.3}, "paths": [{"whole_spin": "singlet", "tries": 128, "path": "The lowest found. A lower one may exist.", "stages": [{"saddle_between": "the reactants' complex and the products' complex, by descents on the potential, whose saddle is like this one", "imaginary_mode_cm-1": "1056i", "enthalpy_over_the_free_reactants_at_298_K_kJ_mol": {"ωB97M-V": 68.3, "PW6B95-D3(BJ)": 68.6, "PBE0-D3(BJ)": 63.5, "r²SCAN-D4": 46.4, "CCSD(T)": 79.1, "range": "32.7 kJ/mol, 50% of their mean size", "signs": "agree"}, "of_which_zero_point_kJ_mol": -0.5, "entropy_at_298_K_J_mol_K": -143.0, "parting": ["Sn–C 2.34 Å, order 0.63", "H–F 1.22 Å, order 0.38"], "forming": ["Sn–F 2.26 Å, order 0.36", "H–C 1.35 Å, order 0.48"], "charge_on_the_first_reactants_atoms_e": 0.18, "structure_Å": "Sn 0.00 0.00 0.00; C 1.25 0.54 -1.59; H 2.23 0.06 -1.48; H 0.80 0.20 -2.53; H 1.36 1.64 -1.63; C 0.03 0.59 2.01; H 0.87 0.11 2.53; H 0.11 1.68 2.08; H -0.91 0.27 2.49; C -2.09 -0.77 -0.70; H -2.28 -1.38 0.19; H -1.70 -1.40 -1.51; H -3.08 -0.40 -1.04; F 0.43 -1.90 0.17; F -1.42 1.69 -0.51; H -1.87 0.56 -0.64"}], "lowest_complexes_found": [{"what": "the reactants' complex", "enthalpy_over_the_free_reactants_at_298_K_kJ_mol": {"ωB97M-V": -42.1, "PW6B95-D3(BJ)": -41.1, "PBE0-D3(BJ)": -43.0, "r²SCAN-D4": -45.7, "range": "4.6 kJ/mol, 11% of their mean size", "signs": "agree"}, "entropy_at_298_K_J_mol_K": -118.4, "parting": ["Sn–C 2.11 Å, order 1.07", "H–F 0.96 Å, order 0.88"], "forming": ["Sn–F 3.37 Å, order 0.06", "H–C 3.37 Å, order 0.00"], "charge_on_the_first_reactants_atoms_e": 0.11}]}], "rates": {"°C": [100, 200, 300, 400], "log10_rate_constant_cm3_per_molecule_and_s": {"ωB97M-V": [-23.1, -21.0, -19.6, -18.6], "PW6B95-D3(BJ)": [-23.1, -21.0, -19.6, -18.6], "PBE0-D3(BJ)": [-22.4, -20.5, -19.2, -18.2], "r²SCAN-D4": [-20.0, -18.6, -17.6, -16.9], "CCSD(T)": [-24.6, -22.2, -20.6, -19.4], "range": [4.6, 3.6, 3.0, 2.5]}, "ωB97M-V_log10_chance_per_collision": [-13.8, -11.8, -10.4, -9.4], "ωB97M-V_limited_at_300_°C_by": "a saddle", "ωB97M-V_tunnelling_factor_at_the_highest_saddle": [2.2, 1.6, 1.4, 1.3]}, "run_times": ["search over shapes, conformers and spins, with the learned potential OrbMol-v2, 4 runs (2 to 14 atoms): 9 to 42 s each on 4 vCPUs (AMD EPYC, Intel Xeon).", "ωB97X-D3(BJ) relaxations and vibrations, and single points in four functionals, in PySCF, 2 runs (11 to 14 atoms): 238 to 282 s each on 8 vCPUs (AMD EPYC).", "ωB97X-D3(BJ) relaxations and vibrations, and single points in four functionals, in PySCF, 2 runs (2 to 5 atoms): 10 to 15 s each on 4 vCPUs (AMD EPYC).", "search for a reaction's path, with the learned potential OrbMol-v2, 2 runs (16 atoms): 334 to 350 s each on 16 vCPUs (AMD EPYC).", "ωB97X-D3(BJ) saddle search and vibrations, and single points in four functionals, in PySCF (16 atoms): 553 s on 8 vCPUs (AMD EPYC).", "ωB97X-D3(BJ) relaxation of a complex, its vibrations, and single points in four functionals, in PySCF (16 atoms): 450 s on 8 vCPUs (AMD EPYC).", "CCSD(T) in a triple-zeta basis, and MP2 in that and a quadruple-zeta one, in PySCF, 3 runs (11 to 16 atoms): 554 to 3,806 s each on 16 vCPUs (AMD EPYC, Intel Xeon).", "CCSD(T) in a triple-zeta basis, and MP2 in that and a quadruple-zeta one, in PySCF, 2 runs (2 to 5 atoms): 4 to 7 s each on 4 vCPUs (AMD EPYC)."]}